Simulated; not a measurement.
{"formula": "Fr2YInCl6", "space_group": "Fm-3m", "property": "Bader charges", "method": {"name": "r²SCAN+rVV10, with Bader's analysis of the density", "program": "our DFT code", "known_error": "In our tests on over 100 crystals, our DFT code's and VASP's mean charges of an element differed by 0.01 e in the median, and by about 0.3 e at most, in perchlorates, where our DFT code's match a calculation with all the electrons."}, "notes": ["A Bader charge is not an oxidation state: in a salt it's usually smaller, and in an alloy it also counts how the atoms share the space.", "Our own script averages the atoms' charges, and gives any maximum of the density on a bond between two like atoms of a non-metal or metalloid to those atoms.", "The values leave out spin–orbit coupling.", "The remaining notes are on the crystal's structure and ground state.", "Nearly all the compounds of Fr from which the hull is built are copies of like elements' compounds, so a missing competing phase is likelier than usual.", "The gap of a halide in r²SCAN+rVV10 is typically 25 to 35% too narrow, by our tests."], "values": {"mean_charges_e": {"Fr": 0.91, "Y": 2.16, "In": 0.82, "Cl": -0.8}, "mean_basin_volumes_Å3": {"Fr": 47.2, "Y": 13.6, "In": 27.2, "Cl": 35.8}}, "structure": {"cell": {"a": 11.22}, "sites": [["Fr", "8c", 0.25, 0.25, 0.25], ["Y", "4a", 0, 0, 0], ["In", "4b", 0.5, 0.5, 0.5], ["Cl", "24e", 0.2333, 0, 0]], "relaxed_in": "r²SCAN+rVV10", "starting_structure": "a guess, made by putting other elements into another crystal's structure, with its cell estimated from like compounds, by learned potentials and a fit to DFT's volumes"}, "ground_state": {"method": "r²SCAN+rVV10", "program": "our DFT code", "energy_above_hull_meV_per_atom": 38, "magnetic_order": "none"}, "run_times": {"this_property": ["Our DFT code, r²SCAN+rVV10 single point with Bader charges (10 atoms, 5×5×5 k-mesh): 32 s on 4 vCPUs (Intel Xeon)."]}}